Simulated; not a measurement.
{"material": "Fm-3m Fe₃Al(110) on F-43m GaN(110)", "family": "metals on semiconductors and insulators", "design": {"substrate": "GaN F-43m", "film": "Fe3Al", "fit": 1}, "method": "One abrupt interface between two stoichiometric slabs in vacuum, at 0 K, with the film strained to the substrate. Indices are on the axes of each space group's standard setting. Each crystal was relaxed beforehand in r²SCAN+rVV10 in VASP. The learned potential PET-MAD ranked its faces and endings, and with D3 chose the arrangement, and but for magnetic metals and some other magnets set the film's thinning and inner displacements and each slab's far face, which DFT holds as they are. r²SCAN+rVV10 in our DFT code (PAW, 480 eV, dipole correction) relaxed up to 6 Å on each side of the interface, and the same atoms of each slab alone, for up to three pairs of endings. The values are those of the pair with the highest work of separation less the cost of its two cuts, which is the potential's less what the bare slabs gain in DFT. Band edges are those of the unstrained bulk crystals in HSE06, plus any spin–orbit shift from r²SCAN in VASP, lined up by the atoms' potentials in each slab's middle, and followed to the interface along any field there.", "check_against_measurements": {"summary": "The barriers were compared with published measurements on 249 pairs, whatever face was measured and with a pair's two barriers related by its measured gap, and were 0.45 eV off for electrons and 0.53 for holes (root mean square), with the largest misses on wide gaps. Their differences between two substrates under one metal beat predicting none, though for electrons only narrowly without the gaps of over 5 eV, but those between two metals on one substrate didn't: they were 0.44 eV off against 0.38, though 70% of those measured at 0.2 eV or more had the right sign. The works were compared with those of 62 pairs, mostly from liquid drops on ceramics or glass and then raised by 28% (the median by which the solid metals' calculated surface energies exceed their liquids' measured surface tensions), and were 0.76 J/m² too high on average, most of all on nitrides, SiC and diamond, and their differences were worse than predicting none (1.04 against 0.54 J/m²). The dipole is unchecked. Where two metals' barriers were calculated to differ by 0.65 eV or more, the measured difference was typically a third of that, so a ranking of metals is the calculation's, and may not hold in real contacts. The 25 electron barriers that were calculated at 0.6 eV or less, with 1.5 eV or more for holes, were 0.5 eV too low on average. About a fifth of the library was added after this comparison: most of its magnets, ordered alloys and semimetals, every crystal of over 24 atoms, and those with Pr, Nd or a noble gas. Eleven electron barriers with those metals, seven of them Cr's, were then 0.77 eV off, or 0.43 without Cr on BN, which was 2.2 eV too low. Three more were stopped unfinished.", "properties": {"electron barrier": {"bar": "missed, with an error in a change of substrate of 0.63 eV, against a bar of 0.40 and 1.31 for predicting no change", "least_change_taken_as_resolved": "0.65 eV"}, "hole barrier": {"bar": "missed, with an error in a change of substrate of 0.80 eV, against a bar of 0.40 and 1.71 for predicting no change", "least_change_taken_as_resolved": "0.8 eV"}}, "failed": {"a barrier's change between two metals on one substrate": "an error of 0.44 eV, against a bar of 0.40 and 0.38 for predicting no change", "work of separation": "an error in a change of 1.04 J/m², against a bar of 0.45 and 0.54 for predicting no change"}}, "known_limit": "Against measurements of liquid metals on crystals with a gap, this method's works of separation did worse than predicting no change. They are those of ideal, clean faces, and can be many times the measured ones, above all on diamond, SiC and nitrides. Our DFT code often warns that a k-mesh, which is shifted off Γ, lacks the crystal's symmetry. For 107 bulk crystals with that warning, the HSE06 gaps were within 0.1 eV of VASP's. Its effect on the slabs is untested.", "warnings": ["r²SCAN often makes a magnetic metal's moments too large, as it may Fe₃Al's.", "Nothing tests how far the two crystals would react in time, or whether this interface could be grown. Other faces, endings or oxygen contents can give very different values."], "substrate": {"formula": "GaN", "space_group": "F-43m", "lattice_lengths_A": [4.497, 4.497, 4.497], "face": "(110)", "cells_in_the_ending": 1, "outer_planes_before_relaxing": "GaN, GaN at 1.6 Å", "on_the_relaxed_bare_face": "each element's outermost atom lies at a depth of 0.0 Å for N and 0.2 Å for Ga", "hse06_gap_eV": 3.0, "r2scan_rvv10_gap_without_spin_orbit_coupling_eV": 2.14, "spin_orbit_coupling_included": true, "bare_ionisation_energy_eV": 6.66, "bare_electron_affinity_eV": 3.66}, "film": {"formula": "Fe3Al", "space_group": "Fm-3m", "lattice_lengths_A": [5.755, 5.755, 5.755], "face": "(110)", "cells_in_the_ending": 1, "outer_planes_before_relaxing": "Fe₃Al, Fe₃Al at 2.0 Å", "on_the_relaxed_bare_face": "each element's outermost atom lies at a depth of 0.0 Å for Al and 0.2 Å for Fe", "note": "The lattice lengths are the unstrained crystal's, and the bare levels the strained film's.", "bare_work_function_eV": 4.92}, "fit": "2 cells of Fe₃Al(110) on 3 of GaN(110), with [001] along [1-1-2], in 42.9 Å² and 120 atoms; the film is strained by −4.3% and −4.3% in the plane and +4.7% along its normal", "values": {"electron_barrier_eV": 1.03, "hole_barrier_eV": 1.98, "work_of_separation_J_per_m2": 2.51, "shortest_distance_across_A": 1.92, "interface_dipole_eV": 0.23}, "standard_errors": {}, "definitions": {"electron_barrier_eV": "The substrate's conduction edge less the Fermi level.", "hole_barrier_eV": "The Fermi level less the substrate's valence edge.", "work_of_separation_J_per_m2": "The energy to part the interface into two relaxed slabs, with the film still strained.", "shortest_distance_across_A": "The shortest distance between an atom of the substrate and one of the film.", "interface_dipole_eV": "How far joining raises the film's levels against the substrate's, from where a common vacuum level puts them."}, "search": ["the learned potential PET-MAD, with D3's dispersion, relaxed 32 placings, and has a work of separation of 2.70 J/m² for this one", "GaN ends, before relaxing and in one cell of its face, in GaN, GaN at 1.6 Å", "Fe₃Al ends, before relaxing and in one cell of its face, in Fe₃Al, Fe₃Al at 2.0 Å", "the potential has no spin, and was given Cr in place of Fe", "in the search, magnetic Fe₃Al kept its bulk's structure throughout"], "other_endings": [], "bonding": "shortest distance across 1.92 Å (Al–N, the film's atom first); contacts within 1.17 times their covalent radii and 0.7 Å of both atoms' shortest: Al–N 2.3 per nm² at 1.92 Å, Fe–N 4.7 per nm² at 1.93–1.95 Å, Fe–Ga 11.7 per nm² at 2.47–2.91 Å, Al–Ga 2.3 per nm² at 2.66 Å", "magnetism": ["bulk Fe₃Al is ferromagnetic, with 2.6 µB on Fe and 7.3 µB for each formula unit, which came lowest from 10 collinear starts in VASP's r²SCAN before it was relaxed, by 131 meV for each magnetic atom; longer and non-collinear orders weren't tried, and the real crystal's may differ", "in our DFT code's spheres, which differ from VASP's, its magnetic atoms nearest the interface have 2.4 to 2.7 µB on Fe, against 2.6 to 2.7 µB on Fe at the bare face; inside the slab they have 2.4 to 2.6 µB on Fe", "with spins started as in the bulk, the joined cell has 87.0 µB, and its parts 87.2"], "moments_of_the_structures_atoms_bohr_magnetons": [0.0, 0.0, 0.0, -0.0, 0.0, -0.0, 0.0, 0.0, 0.0, -0.0, -0.0, 0.0, 0.0, -0.0, -0.0, 0.0, 0.0, -0.0, -0.0, 0.0, 0.0, -0.0, -0.0, 0.04, 0.0, 0.0, 0.0, -0.0, 0.0, 0.0, -0.0, -0.0, 0.0, 0.0, 0.0, -0.0, 0.0, -0.0, -0.0, -0.0, 0.0, -0.0, -0.0, 0.0, 0.0, 0.0, -0.01, 0.02, 0.0, 0.0, 0.0, -0.0, 0.0, 0.0, 0.0, 0.0, 0.0, -0.0, -0.0, 0.0, 0.0, -0.0, -0.0, 0.0, 0.0, -0.0, -0.0, 0.0, 0.0, 0.0, -0.0, 0.03, 2.74, 2.72, 2.71, -0.12, 2.59, 2.46, 2.46, -0.09, 2.61, 2.38, 2.43, -0.1, 2.52, 2.57, 2.52, -0.09, 2.63, 2.39, 2.39, -0.1, 2.7, 2.46, 2.7, -0.09, 2.74, 2.72, 2.72, -0.12, 2.59, 2.46, 2.46, -0.09, 2.56, 2.44, 2.45, -0.09, 2.59, 2.4, 2.46, -0.09, 2.47, 2.53, 2.58, -0.1, 2.4, 2.58, 2.14, -0.04], "structure": {"cell_A": [[3.18, 4.497, 0.0], [-6.359, 4.497, 0.0], [0.0, 0.0, 43.2]], "symbols": "Ga N Ga N Ga N Ga N Ga N Ga N Ga N Ga N Ga N Ga N Ga N Ga N Ga N Ga N Ga N Ga N Ga N Ga N Ga N Ga N Ga N Ga N Ga N Ga N Ga N Ga N Ga N Ga N Ga N Ga N Ga N Ga N Ga N Ga N Ga N Ga N Fe Fe Fe Al Fe Fe Fe Al Fe Fe Fe Al Fe Fe Fe Al Fe Fe Fe Al Fe Fe Fe Al Fe Fe Fe Al Fe Fe Fe Al Fe Fe Fe Al Fe Fe Fe Al Fe Fe Fe Al Fe Fe Fe Al", "substrate_atoms": 72, "positions_from_the_learned_potential_A": [[-1.59, 6.96, 6.78], [-3.18, 3.36, 6.55], [-3.18, 4.51, 8.11], [-1.59, 5.61, 8.15], [-1.59, 6.75, 9.76], [-3.18, 7.88, 9.74], [-3.18, 4.5, 11.33], [-1.59, 5.62, 11.33], [-1.59, 6.74, 12.92], [-3.18, 7.87, 12.92], [-0.0, 4.5, 14.51], [-1.59, 5.62, 14.51], [-1.59, 6.74, 16.1], [-3.18, 3.37, 16.1], [-3.18, 4.5, 17.69], [-1.59, 5.62, 17.69], [-1.58, 6.75, 19.25], [-3.18, 7.86, 19.28], [-3.16, 4.53, 20.81], [-1.57, 5.64, 20.85], [-1.56, 6.78, 22.42], [-3.21, 7.81, 22.39], [-2.94, 4.38, 23.94], [-1.52, 5.68, 23.94], [1.59, 2.47, 6.78], [-3.18, 7.86, 6.55], [0.0, 0.02, 8.11], [-4.77, 5.61, 8.15], [1.59, 2.26, 9.76], [0.0, 3.38, 9.74], [0.0, 0.0, 11.33], [-4.77, 5.62, 11.33], [1.59, 2.25, 12.92], [0.0, 3.37, 12.92], [-3.18, 4.5, 14.51], [-4.77, 5.62, 14.51], [1.59, 2.25, 16.1], [-3.18, 7.87, 16.1], [0.0, 0.0, 17.69], [-4.77, 5.62, 17.69], [-4.77, 6.74, 19.29], [0.0, 3.36, 19.27], [3.16, 4.49, 20.83], [-4.78, 5.6, 20.94], [-4.81, 6.67, 22.57], [0.02, 3.34, 22.38], [2.9, 4.24, 23.96], [-4.9, 6.09, 24.59], [-1.59, 2.47, 6.78], [0.0, 3.36, 6.55], [0.0, 4.51, 8.11], [1.59, 5.61, 8.15], [-1.59, 2.26, 9.76], [-3.18, 3.38, 9.74], [-0.0, 4.5, 11.33], [-1.59, 1.12, 11.33], [-1.59, 2.25, 12.92], [-3.18, 3.37, 12.92], [3.18, 4.5, 14.51], [1.59, 5.62, 14.51], [-1.59, 2.25, 16.1], [-0.0, 3.37, 16.1], [-0.0, 4.5, 17.69], [-1.59, 1.12, 17.69], [-1.59, 2.25, 19.26], [-3.18, 3.38, 19.27], [0.0, 4.5, 20.81], [1.59, 5.61, 20.87], [-1.57, 2.24, 22.44], [-3.15, 3.38, 22.36], [-0.02, 4.47, 23.9], [-1.58, 1.23, 24.11], [2.53, 4.15, 36.65], [-4.63, 4.15, 36.65], [-3.04, 6.4, 36.65], [0.94, 1.91, 36.65], [-3.83, 5.28, 34.52], [1.73, 3.03, 34.52], [0.14, 0.78, 34.52], [-2.24, 7.53, 34.52], [2.53, 4.15, 32.39], [-4.63, 4.15, 32.39], [-3.04, 6.4, 32.39], [0.94, 1.91, 32.39], [-3.83, 5.28, 30.25], [1.73, 3.03, 30.25], [0.14, 0.78, 30.25], [-2.24, 7.53, 30.25], [2.53, 4.15, 28.12], [-4.63, 4.15, 28.12], [-3.04, 6.4, 28.12], [0.94, 1.91, 28.12], [-3.83, 5.28, 25.99], [1.73, 3.03, 25.99], [0.14, 0.78, 25.99], [-2.24, 7.53, 25.99], [-0.65, 6.4, 36.65], [-1.45, 1.91, 36.65], [0.14, 4.15, 36.65], [-2.24, 4.15, 36.65], [-0.65, 3.03, 34.52], [-1.45, 5.28, 34.52], [-3.04, 3.03, 34.52], [0.94, 5.28, 34.52], [-0.65, 6.4, 32.39], [-1.45, 1.91, 32.39], [0.14, 4.15, 32.39], [-2.24, 4.15, 32.39], [-0.65, 3.03, 30.25], [-1.45, 5.28, 30.25], [-3.04, 3.03, 30.25], [0.94, 5.28, 30.25], [-0.65, 6.4, 28.12], [-1.45, 1.91, 28.12], [0.14, 4.15, 28.12], [-2.24, 4.15, 28.12], [-0.65, 3.03, 25.99], [-1.45, 5.28, 25.99], [-3.04, 3.03, 25.99], [0.94, 5.28, 25.99]], "relaxed_positions_A": [[-1.59, 6.96, 6.78], [-3.18, 3.36, 6.55], [-3.18, 4.51, 8.11], [-1.59, 5.61, 8.15], [-1.59, 6.75, 9.76], [-3.18, 7.88, 9.74], [-3.18, 4.5, 11.33], [-1.59, 5.62, 11.33], [-1.59, 6.74, 12.92], [-3.18, 7.87, 12.92], [0.0, 4.5, 14.51], [-1.59, 5.62, 14.51], [-1.59, 6.74, 16.1], [-3.18, 3.37, 16.1], [-3.18, 4.5, 17.69], [-1.59, 5.62, 17.69], [-1.59, 6.75, 19.28], [-3.18, 7.86, 19.26], [-3.17, 4.51, 20.89], [-1.58, 5.63, 20.87], [-1.56, 6.76, 22.46], [-3.19, 7.82, 22.39], [-3.18, 4.5, 24.18], [-1.56, 5.63, 24.01], [1.59, 2.47, 6.78], [-3.18, 7.86, 6.55], [0.0, 0.02, 8.11], [-4.77, 5.61, 8.15], [1.59, 2.26, 9.76], [0.0, 3.38, 9.74], [0.0, 0.0, 11.33], [-4.77, 5.62, 11.33], [1.59, 2.25, 12.92], [0.0, 3.37, 12.92], [-3.18, 4.5, 14.51], [-4.77, 5.62, 14.51], [1.59, 2.25, 16.1], [-3.18, 7.87, 16.1], [0.0, 0.0, 17.69], [-4.77, 5.62, 17.69], [-4.77, 6.74, 19.27], [0.0, 3.37, 19.27], [3.17, 4.5, 20.84], [-4.77, 5.6, 20.84], [-4.78, 6.72, 22.41], [-0.0, 3.36, 22.42], [3.14, 4.39, 23.96], [-4.83, 5.59, 23.96], [-1.59, 2.47, 6.78], [0.0, 3.36, 6.55], [0.0, 4.51, 8.11], [1.59, 5.61, 8.15], [-1.59, 2.26, 9.76], [-3.18, 3.38, 9.74], [0.0, 4.5, 11.33], [-1.59, 1.12, 11.33], [-1.59, 2.25, 12.92], [-3.18, 3.37, 12.92], [3.18, 4.5, 14.51], [1.59, 5.62, 14.51], [-1.59, 2.25, 16.1], [0.0, 3.37, 16.1], [0.0, 4.5, 17.69], [-1.59, 1.12, 17.69], [-1.59, 2.25, 19.28], [-3.18, 3.37, 19.29], [-0.0, 4.51, 20.85], [1.59, 5.63, 20.87], [-1.6, 2.27, 22.46], [-3.17, 3.4, 22.5], [-0.0, 4.41, 24.04], [-1.59, 1.11, 24.04], [2.43, 5.34, 36.79], [-4.73, 5.34, 36.79], [-3.14, 7.59, 36.79], [0.84, 3.09, 36.79], [-3.93, 6.46, 34.66], [1.63, 4.21, 34.66], [0.04, 1.97, 34.66], [-2.34, 8.71, 34.66], [2.43, 5.34, 32.53], [-4.73, 5.34, 32.53], [-3.14, 7.59, 32.53], [0.84, 3.09, 32.53], [-3.9, 6.44, 30.48], [1.7, 4.19, 30.29], [0.06, 1.94, 30.3], [-2.28, 8.7, 30.49], [2.63, 5.3, 28.03], [-4.55, 5.24, 28.43], [-3.08, 7.56, 28.44], [0.92, 2.98, 28.13], [-3.63, 6.25, 26.47], [1.82, 4.02, 26.03], [0.65, 2.04, 25.42], [-2.12, 8.52, 26.36], [-0.75, 7.59, 36.79], [-1.55, 3.09, 36.79], [0.04, 5.34, 36.79], [-2.34, 5.34, 36.79], [-0.75, 4.21, 34.66], [-1.55, 6.46, 34.66], [-3.14, 4.21, 34.66], [0.84, 6.46, 34.66], [-0.75, 7.59, 32.53], [-1.55, 3.09, 32.53], [0.04, 5.34, 32.53], [-2.34, 5.34, 32.53], [-0.68, 4.21, 30.41], [-1.55, 6.42, 30.49], [-3.06, 4.21, 30.44], [0.84, 6.42, 30.47], [-0.73, 7.49, 28.49], [-1.5, 2.96, 28.39], [0.29, 5.38, 28.16], [-2.12, 5.32, 28.33], [-0.59, 3.99, 26.42], [-1.3, 6.2, 25.83], [-2.95, 3.87, 26.55], [1.26, 6.43, 25.74]], "largest_force_eV_per_A": 0.07}, "run_times": ["structure search with the learned potential PET-MAD and D3 (120 atoms): 232 s on 16 vCPUs (AMD EPYC).", "r²SCAN+rVV10 potentials and edges of a bulk crystal in our DFT code (2 atoms): 6 s on 16 vCPUs (AMD EPYC).", "HSE06 band edges of a bulk crystal in our DFT code (2 atoms): 4 s on 16 vCPUs (AMD EPYC).", "r²SCAN+rVV10 relaxation of a slab in our DFT code, 5 runs (48 to 120 atoms): 65 to 2,289 s each on 16 vCPUs (AMD EPYC).", "r²SCAN+rVV10 single point of a slab in our DFT code (120 atoms): 260 s on 60 vCPUs (AMD EPYC).", "r²SCAN+rVV10 single point of a slab in our DFT code, 2 runs (48 to 72 atoms): 47 to 78 s each on 16 vCPUs (AMD EPYC)."]}